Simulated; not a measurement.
{"property": "nucleation of a metal on a surface: a small cluster, flat against heaped", "metal": "Bi", "atoms": 3, "substrate": "bare GaN(10-10)", "series": ["Bi clusters on bare GaN(10-10), by the number of atoms", "Clusters of 3 atoms on bare GaN(10-10), by the metal", "Clusters of 3 Bi atoms, by the substrate"], "slab": "The slab was cut from the bulk crystal, with 4 bilayers and a bare, relaxed back. The lowest 2 are held. Its cell has 96 atoms.", "method": "Plane-wave PAW DFT, with a dipole correction, a 2×2 k-mesh and 0.03 eV of Gaussian smearing, from which the energies are extrapolated to none. r²SCAN+rVV10 (cutoff 510 eV) chose the structures. PBEsol (510 eV) and rev-vdW-DF2 (510 eV) relaxed those again wherever they give a value, with no wider search. All are on r²SCAN+rVV10's lattice. In the DFT code each final energy had a search for lower electronic states with collinear spins, which doesn't try every magnetic order. There is no spin–orbit, zero-point or thermal term, and no vibrations were calculated. The free atom is in each method's lowest state, which needn't be the real atom's.", "search": "The learned potentials PET-MAD-S v1.6.0 and PET-OMat-S v1.0.0 (with D3) and a third one relaxed 370 random, grown and altered starts, and any that split or came within 4.3 Å of its periodic image was dropped. r²SCAN+rVV10 at 450 eV on a 1×1 k-mesh shifted off Γ began to relax 14 of their low structures, and went on with 7, of which 2 had the full settings. A potential also chose some of the relaxations' steps, but every structure here ends on DFT's own forces (at most 0.06 eV/Å, or 0.08 in the other relaxed methods).", "definitions": "A cluster is heaped if an atom sits on top of others, or stands over 1.2 Å above one and clearly further from the slab, so an upright one counts. Any other is called flat, and can be tilted, puckered or even three-dimensional. Either may be a saddle. One under which a bond of the slab has parted counts apart, as reacted. Reactions, alloying and defects weren't searched for. But for their difference, the energies are of the lower of flat and heaped, and a positive binding is a gain.", "known_errors": "This method missed our own marks against measurements. In r²SCAN+rVV10, dimers' binding on metals had a median error of 47% (0.09 eV; always guessing the measured median gives 34%), too strong in 6 of 14, with the right sign in 10 of 11 changes over 0.1 eV. Lone atoms' binding, nearly all on metals, had a median error of 26% (0.53 eV; always guessing the measured median gives 15%), too strong in 21 of 26, with the right sign in 48 of 62 changes over 0.1 eV. Whether the flat cluster of six is the lower gave the observed wetting in 50 of 59 pairs, and wrongly said 'wets' in 9 and 'does not wet' in 0, while guessing that metals alone are wetted gets 50. No nitride, silica or passivated face was among these. A search of twice the effort from another seed, on 25 random pairs of this sort, ended over 0.1 eV lower for 8 of 129 structures and as much higher for 1 (by at most 1.2 eV, or 11% of that one's binding against free atoms). It found 6 forms that the first hadn't, and missed 3. With a denser mesh (and a metal one layer thicker) or a wider sheet, the binding per atom of 12 clusters of four against free atoms moved by at most 0.09 eV (2%). Heaped less flat moved by at most 0.11 eV (10% of its mean size), but for one case whose new search missed the lowest heap, by 2.0 eV.", "energies_eV": {"heaped less flat, for the whole cluster (positive if flat is lower)": {"r²SCAN+rVV10": 1.23, "PBEsol": 1.3, "rev-vdW-DF2": 1.27}, "binding per atom, against lone adatoms": {"r²SCAN+rVV10": 0.59, "PBEsol": 0.74, "rev-vdW-DF2": 0.64}, "binding of the last atom, against a lone adatom": {"r²SCAN+rVV10": 0.44, "PBEsol": 0.61, "rev-vdW-DF2": 0.46}, "binding per atom, against free atoms": {"r²SCAN+rVV10": 2.68, "PBEsol": 2.94, "rev-vdW-DF2": 2.91}}, "agreement_on_the_sign": {"heaped less flat, for the whole cluster (positive if flat is lower)": "all 3 methods agree", "binding per atom, against lone adatoms": "all 3 methods agree"}, "structures_in_r²SCAN+rVV10": {"surface_cell_ang": [[10.85, 0.0], [-4.94, 9.09]], "flat": {"shape": "planar", "raised_atoms": 0, "distances_between_neighbours_ang": [3.02, 3.05, 3.63], "each_atom's_nearest_in_the_slab_ang": ["N 2.24", "N 2.23", "Ga 2.85, Ga 2.89"], "heights_over_the_clean_slab's_highest_atom_but_H_ang": [2.15, 1.97, 2.5], "largest_move_of_a_slab_atom_but_H_ang": 0.39, "bader_charge_e": 0.69, "atoms'_Hirshfeld_moments_muB": [0.1, 0.3, 0.2], "moment_of_the_cell_muB": 1.0, "highest_filled_and_lowest_empty_level_on_the_mesh_from_the_vacuum_eV": [-4.54, -4.0], "binding_within_the_cluster_lifted_off_and_frozen_eV": 3.65, "binding_of_that_frozen_cluster_to_the_slab_eV": 4.4, "distance_to_its_periodic_image_ang": 7.3, "atoms_from_its_middle_ang": ["Bi -1.62 -0.05 -0.06", "Bi 0.74 1.82 -0.23", "Bi 0.88 -1.77 0.29"], "nearest_slab_atoms_ang": ["N 1.19 1.02 -2.26", "N -1.55 -0.53 -2.24", "Ga 2.05 -0.74 -2.10", "Ga -0.56 -2.22 -2.17", "Ga -0.36 3.88 -2.22", "Ga 2.35 2.33 -3.09", "Ga -0.49 0.79 -3.17"]}, "heaped": {"shape": "planar", "raised_atoms": 1, "distances_between_neighbours_ang": [2.87, 2.88], "each_atom's_nearest_in_the_slab_ang": ["Ga 2.70", "Ga 4.12", "N 2.23"], "heights_over_the_clean_slab's_highest_atom_but_H_ang": [2.53, 4.08, 1.96], "largest_move_of_a_slab_atom_but_H_ang": 0.42, "bader_charge_e": 0.42, "atoms'_Hirshfeld_moments_muB": [0.6, -0.4, 0.6], "moment_of_the_cell_muB": 1.0, "highest_filled_and_lowest_empty_level_on_the_mesh_from_the_vacuum_eV": [-5.07, -3.81], "binding_within_the_cluster_lifted_off_and_frozen_eV": 3.44, "binding_of_that_frozen_cluster_to_the_slab_eV": 3.38, "distance_to_its_periodic_image_ang": 6.0, "atoms_from_its_middle_ang": ["Bi 1.08 -1.99 -0.33", "Bi -0.07 0.15 1.23", "Bi -1.00 1.84 -0.90"], "nearest_slab_atoms_ang": ["N -0.46 0.84 -2.81", "Ga 0.48 -0.88 -2.72", "Ga -2.05 3.77 -3.00", "N 2.02 -3.72 -2.86", "Ga -2.17 0.60 -3.73", "Ga 0.67 2.15 -3.73"]}}, "lone_adatom": {"binding_against_the_free_atom_eV": {"r²SCAN+rVV10": 2.1, "PBEsol": 2.21, "rev-vdW-DF2": 2.27}, "in_r²SCAN+rVV10": {"each_atom's_nearest_in_the_slab_ang": ["N 2.29"], "heights_over_the_clean_slab's_highest_atom_but_H_ang": [2.0], "largest_move_of_a_slab_atom_but_H_ang": 0.41, "bader_charge_e": 0.33, "atoms'_Hirshfeld_moments_muB": [0.8], "moment_of_the_cell_muB": 1.0, "highest_filled_and_lowest_empty_level_on_the_mesh_from_the_vacuum_eV": [-4.99, -3.6]}}, "free_atom's_unpaired_electrons": {"r²SCAN+rVV10": 3.0, "PBEsol": 3.0, "rev-vdW-DF2": 3.0, "HSE06+D3(BJ)": 3.0}, "clean_slab_in_r²SCAN+rVV10": {"band_edges_from_the_vacuum_on_a_2x2_mesh_through_Gamma_eV": [-5.87, -3.91]}, "other_runs": "Those of the lone adatom, the clean slab and the other references are in this pair's record of two atoms, and each smaller cluster's in its own.", "run_times": ["relaxations with a learned potential, and not DFT, 4 runs (99 atoms): 1 to 13 s each on one shared H100.", "search for a cluster's structures on the learned potential PET-MAD-S v1.6.0 (99 atoms): 374 s on 8 vCPUs (AMD EPYC).", "search for a cluster's structures on the learned potential PET-OMat-S v1.0.0 (99 atoms): 320 s on 8 vCPUs (Intel Xeon).", "r²SCAN+rVV10 points of a first look at a cluster, in the DFT code, 5 runs (99 atoms): 11 to 17 s each on one H100.", "r²SCAN+rVV10 points of a first look at a cluster (first steps chosen on PET-OMat-S v1.0.0, corrected to them), in the DFT code, 6 runs (99 atoms): 18 to 27 s each on one H100.", "r²SCAN+rVV10 points of a first look at a cluster (first steps chosen on PET-MAD-S v1.6.0, corrected to them), in the DFT code, 3 runs (99 atoms): 19 to 20 s each on one H100.", "r²SCAN+rVV10 points that relax a cluster (first steps chosen on PET-OMat-S v1.0.0, corrected to them), in the DFT code, 3 runs (99 atoms): 14 to 27 s each on one H100.", "r²SCAN+rVV10 points that relax a cluster, in the DFT code, 3 runs (99 atoms): 8 to 16 s each on one H100.", "r²SCAN+rVV10 points that relax a cluster (first steps chosen on PET-MAD-S v1.6.0, corrected to them), in the DFT code (99 atoms): 26 s on one H100.", "r²SCAN+rVV10 points that relax a cluster, with the search for lower states (first steps chosen on PET-OMat-S v1.0.0, corrected to them), in the DFT code (99 atoms): 40 s on one H100.", "r²SCAN+rVV10 points that relax a cluster, with the search for lower states, in the DFT code (99 atoms): 22 s on one H100.", "PBEsol points that relax a cluster, with the search for lower states (first steps chosen on PET-OMat-S v1.0.0, corrected to them), in the DFT code (99 atoms): 45 s on one H100.", "rev-vdW-DF2 points that relax a cluster, with the search for lower states (first steps chosen on PET-OMat-S v1.0.0, corrected to them), in the DFT code (99 atoms): 30 s on one H100.", "r²SCAN+rVV10 single points of a cluster lifted off its slab, with the search for lower states, in the DFT code, 2 runs (3 atoms): 11 to 12 s each on one H100.", "PBEsol points that relax a cluster, with the search for lower states, in the DFT code (99 atoms): 18 s on one H100.", "rev-vdW-DF2 points that relax a cluster, with the search for lower states, in the DFT code (99 atoms): 31 s on one H100."]}